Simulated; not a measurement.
{"series": "Wet etching by H₃O⁺ (hydrolysis), with 3 further water molecules: Ge–OH, with H or SiH₃ on the centre", "what_changes": "the number of SiH₃ groups on the centre", "about": "These values are gathered from the members' own records, and the series may have further members that aren't given here. A pair of members is compared in the methods that have both. The methods disagree on it if two put it in opposite orders, each by more than any stated margin, and it's otherwise too close to tell if one is within that margin. Signs are counted likewise. A percentage is null where the mean size is within the margin. Agreement between methods doesn't show that they're right.", "quantities": [{"quantity": "the free-energy barrier at 25 °C, in kJ/mol, as the largest rise from the separate reactants, their complex or an intermediate", "methods_and_checks": ["Each cluster is a free molecule, whose name gives the bond that breaks after a dash, or as atoms 1 and 2 of its SMILES, and one step's rate isn't a film's etch rate. The functionals' values are def2-TZVPD single points by PySCF 2.15.1, in SMD water unless another continuum is named, on B3LYP-D4's structures, which a learned potential proposed, and with B3LYP-D4's vibrations. Any CCSD(T) is Psi4 1.11's DLPNO, with MP2's correction to the basis limit and ωB97M-V's solvation. The separate reactants are the cluster alone, and the etchant with its waters, each at 1 mol/L but for water, which is pure. Every method's barrier is along the path whose top is the lowest found by ωB97M-V, though it may start from a minimum beside that path, and every method's highest free energy is on that same path, which needn't be the lowest by the other methods. These calculations missed their check against measurements. ωB97M-V's barriers are 13 kJ/mol (17%) off on average for molecules in water, and order 49 of 53 clearly different pairs rightly, but its differences are about as far off as the measured ones are large. Against films' etch rates it's 27 kJ/mol (30%) off for Si, Ge and their compounds, and 44 (54%) too low for metals' oxides. It orders only 24 of 35 clear pairs of films rightly, and wrongly makes nitride faster than silica in dilute HF, and Ge slower than Si in H₂O₂.", "Water's own path also runs in such a bath, so a barrier above water's doesn't mean that this etchant slows the step."], "members": [{"member": "GeH₃–OH", "note": "Associative.", "ωB97M-V": 34.2, "PBE0-D3(BJ)": 32.1, "r²SCAN-D4": 29.4, "LC-ωPBE-D3(BJ)": 36.2, "CCSD(T)": 38.8, "ωB97M-V in C-PCM": 33.4}, {"member": "GeH₂(SiH₃)–OH", "note": "Associative.", "ωB97M-V": 32.3, "PBE0-D3(BJ)": 31.4, "r²SCAN-D4": 31.7, "LC-ωPBE-D3(BJ)": 32.7, "CCSD(T)": 38.1, "ωB97M-V in C-PCM": 32.3}, {"member": "GeH(SiH₃)₂–OH", "note": "Associative.", "ωB97M-V": 23.1, "PBE0-D3(BJ)": 27.4, "r²SCAN-D4": 28.3, "LC-ωPBE-D3(BJ)": 26.6, "ωB97M-V in C-PCM": 20.3}, {"member": "Ge(SiH₃)₃–OH", "note": "Associative. Its record lists a doubt.", "ωB97M-V": 35.1, "PBE0-D3(BJ)": 35.8, "r²SCAN-D4": 34.9, "ωB97M-V in C-PCM": 34.9}]}, {"quantity": "the path's highest free energy above the separate reactants at 25 °C, in kJ/mol", "methods_and_checks": ["Each cluster is a free molecule, whose name gives the bond that breaks after a dash, or as atoms 1 and 2 of its SMILES, and one step's rate isn't a film's etch rate. The functionals' values are def2-TZVPD single points by PySCF 2.15.1, in SMD water unless another continuum is named, on B3LYP-D4's structures, which a learned potential proposed, and with B3LYP-D4's vibrations. Any CCSD(T) is Psi4 1.11's DLPNO, with MP2's correction to the basis limit and ωB97M-V's solvation. The separate reactants are the cluster alone, and the etchant with its waters, each at 1 mol/L but for water, which is pure. Every method's barrier is along the path whose top is the lowest found by ωB97M-V, though it may start from a minimum beside that path, and every method's highest free energy is on that same path, which needn't be the lowest by the other methods. These calculations missed their check against measurements. ωB97M-V's barriers are 13 kJ/mol (17%) off on average for molecules in water, and order 49 of 53 clearly different pairs rightly, but its differences are about as far off as the measured ones are large. Against films' etch rates it's 27 kJ/mol (30%) off for Si, Ge and their compounds, and 44 (54%) too low for metals' oxides. It orders only 24 of 35 clear pairs of films rightly, and wrongly makes nitride faster than silica in dilute HF, and Ge slower than Si in H₂O₂.", "Water's own path also runs in such a bath, so a barrier above water's doesn't mean that this etchant slows the step."], "members": [{"member": "GeH₃–OH", "ωB97M-V": 34.2, "PBE0-D3(BJ)": 32.1, "r²SCAN-D4": 29.4, "LC-ωPBE-D3(BJ)": 36.2, "CCSD(T)": 38.8, "ωB97M-V in C-PCM": 33.4}, {"member": "GeH₂(SiH₃)–OH", "ωB97M-V": 32.3, "PBE0-D3(BJ)": 31.4, "r²SCAN-D4": 31.7, "LC-ωPBE-D3(BJ)": 32.7, "CCSD(T)": 38.1, "ωB97M-V in C-PCM": 32.3}, {"member": "GeH(SiH₃)₂–OH", "ωB97M-V": 23.1, "PBE0-D3(BJ)": 27.4, "r²SCAN-D4": 28.3, "LC-ωPBE-D3(BJ)": 26.6, "ωB97M-V in C-PCM": 20.3}, {"member": "Ge(SiH₃)₃–OH", "ωB97M-V": 35.1, "PBE0-D3(BJ)": 35.8, "r²SCAN-D4": 34.9, "ωB97M-V in C-PCM": 34.9}]}]}